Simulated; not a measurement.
{"material": "C2/c LaNbO₄(110) on R-3 TiNb₃O₆(11-20)", "family": "junctions of semiconductors and insulators", "design": {"substrate": "TiNb3O6", "film": "LaNbO4", "fit": 1}, "method": "One abrupt interface between two stoichiometric slabs in vacuum, at 0 K, with the film strained to the substrate. Indices are on the axes of each space group's standard setting. Each crystal was relaxed beforehand in r²SCAN+rVV10 in VASP. The learned potential PET-MAD ranked its faces and endings, and with D3 chose the arrangement, and but for magnetic metals and some other magnets set the film's thinning and inner displacements and each slab's far face, which DFT holds as they are. r²SCAN+rVV10 in our DFT code (PAW, 480 eV, dipole correction) relaxed up to 6 Å on each side of the interface, and the same atoms of each slab alone, for up to three pairs of endings. The values are those of the pair with the highest work of separation less the cost of its two cuts, which is the potential's less what the bare slabs gain in DFT. Band edges are those of the unstrained bulk crystals in HSE06, plus any spin–orbit shift from r²SCAN in VASP, lined up by the atoms' potentials in each slab's middle, and followed to the interface along any field there.", "check_against_measurements": {"summary": "The valence offsets were compared with published measurements on 103 pairs, whatever face was measured, and the conduction offsets on 40, many of them derived from measured gaps. They were 0.91 and 0.93 eV off (root mean square). Half of the valence offsets were within 0.38 eV, but 19 missed by over 1 eV, and the worst by 3.9 eV. Sorted afterwards, those with a face that is said to be made neutral by a partly filled plane, or with a warning of a field, did no better than predicting no change, and those with a gap of over 6 eV were about 1.2 eV off. The work and the dipole are unchecked. About a fifth of the library was added after this comparison: most of its magnets, ordered alloys and semimetals, every crystal of over 24 atoms, and those with Pr, Nd or a noble gas.", "properties": {"valence offset": {"bar": "missed, with a mean error in a change of 0.92 eV, against a bar of 0.35 and 1.76 for predicting no change", "least_change_taken_as_resolved": "0.95 eV"}, "conduction offset": {"bar": "missed, with a mean error in a change of 0.70 eV, against a bar of 0.35 and 1.42 for predicting no change", "least_change_taken_as_resolved": "0.95 eV"}}}, "known_limit": "Our DFT code often warns that a k-mesh, which is shifted off Γ, lacks the crystal's symmetry. For 107 bulk crystals with that warning, the HSE06 gaps were within 0.1 eV of VASP's. Its effect on the slabs is untested.", "warnings": ["Nothing tests how far the two crystals would react in time, or whether this interface could be grown. Other faces, endings or oxygen contents can give very different values."], "caution": "Some of these results are doubtful; see the notes after them.", "substrate": {"formula": "TiNb3O6", "space_group": "R-3", "lattice_lengths_A": [7.904, 7.904, 14.392], "face": "(11-20)", "cells_in_the_ending": 1, "outer_planes_before_relaxing": "O, O at 0.3 Å, NbO at 1.1 Å, Nb₂O at 1.9 Å (the cut goes through a plane of NbO₃, and leaves it partly filled, with O)", "on_the_relaxed_bare_face": "each element's outermost atom lies at a depth of 0.0 Å for O, 0.9 Å for Nb and 2.7 Å for Ti", "hse06_gap_eV": 1.35, "r2scan_rvv10_gap_without_spin_orbit_coupling_eV": 0.72, "spin_orbit_coupling_included": true, "bare_ionisation_energy_eV": 5.55, "bare_electron_affinity_eV": 4.2}, "film": {"formula": "LaNbO4", "space_group": "C2/c", "lattice_lengths_A": [7.321, 11.467, 5.193], "face": "(110)", "cells_in_the_ending": 1, "outer_planes_before_relaxing": "LaO, O at 0.5 Å, O at 0.8 Å, NbO at 1.4 Å", "on_the_relaxed_bare_face": "each element's outermost atom lies at a depth of 0.0 Å for O, 0.3 Å for La and 1.3 Å for Nb", "note": "The lattice lengths are the unstrained crystal's, and the bare levels the strained film's.", "hse06_gap_eV": 5.26, "r2scan_rvv10_gap_without_spin_orbit_coupling_eV": 4.21, "spin_orbit_coupling_included": true, "bare_ionisation_energy_eV": 5.98, "bare_electron_affinity_eV": 0.71}, "fit": "2 cells of LaNbO₄(110) on 1 of TiNb₃O₆(11-20), with [1-10] along [1-10-1], in 65.7 Å² and 216 atoms; the film is strained by +2.4% and −3.0% in the plane and +0.5% along its normal", "values": {"valence_offset_eV": -1.81, "conduction_offset_eV": 2.1, "work_of_separation_J_per_m2": 0.95, "shortest_distance_across_A": 2.15, "interface_dipole_eV": -1.38, "alignment": "straddling (type I), with the lower conduction edge in TiNb₃O₆ and the higher valence edge in TiNb₃O₆"}, "standard_errors": {}, "definitions": {"valence_offset_eV": "The film's valence edge less the substrate's.", "conduction_offset_eV": "The film's conduction edge less the substrate's.", "work_of_separation_J_per_m2": "The energy to part the interface into two relaxed slabs, with the film still strained.", "shortest_distance_across_A": "The shortest distance between an atom of the substrate and one of the film.", "interface_dipole_eV": "How far joining raises the film's levels against the substrate's, from where a common vacuum level puts them."}, "search": ["the learned potential PET-MAD, with D3's dispersion, relaxed 32 placings, and has a work of separation of 1.17 J/m² for this one", "TiNb₃O₆ ends, before relaxing and in one cell of its face, in O, O at 0.3 Å, NbO at 1.1 Å, Nb₂O at 1.9 Å (the cut goes through a plane of NbO₃, and leaves it partly filled, with O)", "LaNbO₄ ends, before relaxing and in one cell of its face, in LaO, O at 0.5 Å, O at 0.8 Å, NbO at 1.4 Å"], "other_endings": [], "bonding": "shortest distance across 2.15 Å (O–Nb, the film's atom first); contacts within 1.17 times their covalent radii and 0.7 Å of both atoms' shortest: O–Nb 3.0 per nm² at 2.15–2.27 Å, La–O 4.6 per nm² at 2.43–2.74 Å", "structure": {"cell_A": [[6.621, 0.0, 0.0], [-2.814, 9.919, 0.0], [0.0, 0.0, 60.48]], "symbols": "O O Nb O Nb O Nb O O Ti Ti O O Nb O Nb O O O Nb Nb O O O Nb O Nb O O Ti Ti O O Nb O Nb O O O Nb Nb O O O Nb O Nb O O Ti Ti O O Nb O Nb O O O Nb Nb O O O Nb O Nb O O Ti Ti O O Nb O Nb O O O Nb Nb O O O Nb O Nb O O Ti Ti O O Nb O Nb O O O Nb Nb O O O Nb O Nb O O Ti Ti O O Nb O Nb O Nb O O La O O O Nb O O Nb O O O La La O O O Nb O O Nb O O O La La O O O Nb O O Nb O O O La La O O O Nb O O Nb O O O La La O O O Nb O O Nb O O O La La O O O Nb O O Nb O O O La La O O O Nb O O Nb O O O La La O O O Nb O O Nb O O O La", "substrate_atoms": 120, "positions_from_the_learned_potential_A": [[2.51, 0.91, 7.94], [1.62, 8.69, 8.21], [-0.18, 9.09, 8.82], [5.28, 1.69, 9.11], [3.21, 1.74, 9.53], [-2.18, 9.15, 9.58], [2.32, 9.61, 9.75], [-0.49, 7.22, 9.9], [1.32, 2.23, 10.2], [4.43, 7.4, 10.74], [-0.49, 2.44, 10.67], [2.55, 7.8, 10.79], [4.14, 2.78, 11.16], [1.52, 0.35, 11.17], [6.0, 0.8, 11.55], [0.63, 8.17, 11.42], [4.38, 5.82, 11.74], [-1.42, 8.4, 12.13], [-0.23, 3.73, 12.04], [3.98, 0.87, 12.16], [4.49, 4.09, 12.85], [2.09, 1.29, 12.89], [0.54, 6.53, 12.95], [1.3, 9.05, 13.22], [-1.51, 6.7, 13.56], [2.55, 4.13, 13.54], [0.43, 4.65, 13.78], [4.38, 2.22, 13.88], [3.19, 7.09, 14.13], [2.36, 2.25, 14.48], [1.44, 7.67, 14.48], [0.61, 2.82, 14.83], [-0.58, 7.71, 15.08], [3.38, 5.27, 15.17], [1.25, 5.79, 15.41], [5.33, 3.22, 15.43], [2.5, 0.84, 15.71], [3.27, 3.38, 16.01], [1.72, 8.64, 16.06], [-0.7, 5.84, 16.11], [-0.21, 9.04, 16.8], [3.99, 6.24, 16.85], [5.25, 1.58, 16.9], [-0.6, 4.12, 17.2], [3.2, 1.74, 17.48], [-2.16, 9.09, 17.5], [2.33, 9.61, 17.74], [-0.33, 7.17, 17.83], [1.29, 2.13, 18.08], [4.27, 7.21, 18.43], [-0.46, 2.71, 18.43], [2.52, 7.78, 18.78], [4.14, 2.75, 19.03], [1.47, 0.31, 19.12], [5.96, 0.83, 19.36], [0.61, 8.18, 19.38], [4.4, 5.8, 19.66], [-1.44, 8.34, 19.96], [-0.18, 3.68, 20.01], [4.02, 0.88, 20.07], [4.51, 4.08, 20.75], [2.08, 1.28, 20.8], [0.53, 6.54, 20.85], [1.31, 9.08, 21.15], [-1.52, 6.7, 21.44], [2.56, 4.13, 21.45], [0.43, 4.65, 21.69], [4.39, 2.21, 21.79], [3.19, 7.09, 22.03], [2.36, 2.25, 22.38], [1.44, 7.67, 22.38], [0.61, 2.82, 22.73], [-0.58, 7.71, 22.98], [3.38, 5.27, 23.07], [1.25, 5.79, 23.32], [5.33, 3.22, 23.33], [2.5, 0.84, 23.61], [3.27, 3.38, 23.91], [1.72, 8.64, 23.96], [-0.7, 5.84, 24.02], [-0.21, 9.04, 24.7], [3.99, 6.24, 24.75], [5.25, 1.58, 24.8], [-0.6, 4.12, 25.1], [3.2, 1.74, 25.39], [-2.16, 9.09, 25.4], [2.33, 9.61, 25.65], [-0.33, 7.17, 25.74], [1.29, 2.13, 25.99], [4.27, 7.21, 26.33], [-0.46, 2.71, 26.33], [2.53, 7.8, 26.69], [4.15, 2.74, 26.94], [1.47, 0.32, 27.03], [5.97, 0.82, 27.27], [0.6, 8.19, 27.25], [4.44, 5.79, 27.56], [-1.45, 8.35, 27.86], [-0.19, 3.62, 27.95], [4.03, 0.87, 27.98], [4.54, 4.07, 28.67], [2.1, 1.25, 28.78], [0.54, 6.44, 28.63], [1.33, 9.08, 29.07], [-1.5, 6.71, 29.32], [2.51, 4.15, 29.24], [0.37, 4.6, 29.66], [4.36, 2.17, 29.74], [3.2, 7.14, 29.92], [2.39, 2.52, 30.13], [1.33, 7.47, 30.0], [0.61, 2.77, 30.71], [-0.39, 7.68, 30.85], [3.46, 5.31, 30.95], [1.31, 5.71, 31.18], [5.3, 3.2, 31.42], [3.2, 3.39, 31.78], [-0.69, 5.91, 32.01], [4.06, 6.44, 32.48], [-0.4, 4.15, 32.86], [-0.05, 0.66, 52.22], [-1.77, 8.41, 52.54], [4.26, 0.68, 51.96], [1.02, 7.79, 51.58], [3.44, 2.23, 51.27], [1.73, 1.43, 50.93], [3.32, 9.43, 50.31], [1.57, 8.75, 50.06], [-0.75, 8.07, 49.64], [3.64, 0.32, 49.14], [1.82, 7.4, 48.83], [1.27, 0.35, 48.72], [4.6, 1.86, 47.44], [3.12, 9.66, 47.37], [2.18, 1.81, 46.94], [-0.98, 9.01, 46.61], [3.33, 8.32, 46.11], [1.6, 7.69, 45.87], [4.11, 0.74, 45.31], [2.4, 0.09, 45.06], [3.89, 9.33, 44.57], [1.64, 1.64, 44.24], [-0.2, 8.68, 43.8], [5.84, 1.6, 43.73], [-2.14, 8.07, 42.43], [3.9, 1.0, 42.36], [2.06, 8.03, 41.93], [6.43, 0.34, 41.59], [1.3, 9.58, 41.1], [-0.42, 8.95, 40.85], [2.09, 1.99, 40.29], [0.37, 1.34, 40.05], [4.68, 0.66, 39.55], [1.52, 7.86, 39.23], [0.59, 0.01, 38.78], [-0.9, 7.81, 38.72], [2.46, 9.36, 37.37], [1.91, 2.22, 37.26], [0.04, 9.3, 36.84], [4.47, 1.6, 36.39], [2.08, 0.92, 35.94], [0.32, 0.28, 35.67], [2.03, 8.31, 35.19], [0.23, 7.64, 35.1], [2.66, 1.94, 34.48], [-0.58, 9.12, 34.22], [5.32, 1.69, 33.15], [3.8, 8.78, 33.79], [1.85, 5.62, 52.22], [2.95, 3.45, 52.54], [-0.45, 5.64, 51.96], [5.74, 2.83, 51.58], [-1.28, 7.19, 51.27], [3.63, 6.39, 50.93], [1.42, 4.47, 50.31], [-0.33, 3.79, 50.06], [3.97, 3.11, 49.64], [-1.08, 5.28, 49.14], [-0.09, 2.44, 48.83], [3.17, 5.3, 48.72], [-0.11, 6.82, 47.44], [1.21, 4.7, 47.37], [4.08, 6.77, 46.94], [3.74, 4.05, 46.61], [1.42, 3.36, 46.11], [-0.3, 2.73, 45.87], [-0.6, 5.7, 45.31], [4.3, 5.05, 45.06], [1.99, 4.37, 44.57], [3.54, 6.6, 44.24], [4.52, 3.72, 43.8], [1.12, 6.56, 43.73], [2.58, 3.11, 42.43], [-0.81, 5.96, 42.36], [0.16, 3.07, 41.93], [1.71, 5.3, 41.59], [-0.6, 4.62, 41.1], [4.3, 3.99, 40.85], [3.99, 6.95, 40.29], [2.28, 6.3, 40.05], [-0.04, 5.62, 39.55], [-0.39, 2.9, 39.23], [2.49, 4.97, 38.78], [3.81, 2.84, 38.69], [0.54, 4.37, 37.45], [3.74, 7.25, 37.44], [4.78, 4.52, 37.25], [-0.12, 6.62, 36.7], [3.95, 5.86, 36.23], [2.2, 5.33, 35.89], [0.06, 3.2, 35.33], [5.0, 2.56, 34.81], [-1.92, 7.02, 34.91], [4.13, 4.19, 34.62], [0.56, 6.46, 33.7], [1.8, 4.07, 33.9]], "relaxed_positions_A": [[2.51, 0.91, 7.94], [1.62, 8.69, 8.21], [-0.18, 9.09, 8.82], [5.28, 1.69, 9.11], [3.21, 1.74, 9.53], [-2.18, 9.15, 9.58], [2.32, 9.61, 9.75], [-0.49, 7.22, 9.9], [1.32, 2.23, 10.2], [4.43, 7.4, 10.74], [-0.49, 2.44, 10.67], [2.55, 7.8, 10.79], [4.14, 2.78, 11.16], [1.52, 0.35, 11.17], [6.0, 0.8, 11.55], [0.63, 8.17, 11.42], [4.38, 5.82, 11.74], [-1.42, 8.4, 12.13], [-0.23, 3.73, 12.04], [3.98, 0.87, 12.16], [4.49, 4.09, 12.85], [2.09, 1.29, 12.89], [0.54, 6.53, 12.95], [1.3, 9.05, 13.22], [-1.51, 6.7, 13.56], [2.55, 4.13, 13.54], [0.43, 4.65, 13.78], [4.38, 2.22, 13.88], [3.19, 7.09, 14.13], [2.36, 2.25, 14.48], [1.44, 7.67, 14.48], [0.61, 2.82, 14.83], [-0.58, 7.71, 15.08], [3.38, 5.27, 15.17], [1.25, 5.79, 15.41], [5.33, 3.22, 15.43], [2.5, 0.84, 15.71], [3.27, 3.38, 16.01], [1.72, 8.64, 16.06], [-0.7, 5.84, 16.11], [-0.21, 9.04, 16.8], [3.99, 6.24, 16.85], [5.25, 1.58, 16.9], [-0.6, 4.12, 17.2], [3.2, 1.74, 17.48], [-2.16, 9.09, 17.5], [2.33, 9.61, 17.74], [-0.33, 7.17, 17.83], [1.29, 2.13, 18.08], [4.27, 7.21, 18.43], [-0.46, 2.71, 18.43], [2.52, 7.78, 18.78], [4.14, 2.75, 19.03], [1.47, 0.31, 19.12], [5.96, 0.83, 19.36], [0.61, 8.18, 19.38], [4.4, 5.8, 19.66], [-1.44, 8.34, 19.96], [-0.18, 3.68, 20.01], [4.02, 0.88, 20.07], [4.51, 4.08, 20.75], [2.08, 1.28, 20.8], [0.53, 6.54, 20.85], [1.31, 9.08, 21.15], [-1.52, 6.7, 21.44], [2.56, 4.13, 21.45], [0.43, 4.65, 21.69], [4.39, 2.21, 21.79], [3.19, 7.09, 22.03], [2.36, 2.25, 22.38], [1.44, 7.67, 22.38], [0.61, 2.82, 22.73], [-0.58, 7.71, 22.98], [3.38, 5.27, 23.07], [1.25, 5.79, 23.32], [5.33, 3.22, 23.33], [2.5, 0.84, 23.61], [3.27, 3.38, 23.91], [1.72, 8.64, 23.96], [-0.7, 5.84, 24.02], [-0.21, 9.04, 24.7], [3.99, 6.24, 24.75], [5.25, 1.58, 24.8], [-0.6, 4.12, 25.1], [3.2, 1.74, 25.39], [-2.16, 9.09, 25.4], [2.33, 9.61, 25.65], [-0.33, 7.17, 25.74], [1.29, 2.13, 25.99], [4.27, 7.21, 26.33], [-0.46, 2.71, 26.33], [2.52, 7.79, 26.68], [4.14, 2.74, 26.93], [1.47, 0.32, 27.03], [5.96, 0.83, 27.27], [0.6, 8.18, 27.25], [4.44, 5.78, 27.54], [-1.44, 8.35, 27.86], [-0.18, 3.63, 27.94], [4.02, 0.88, 27.99], [4.53, 4.06, 28.65], [2.1, 1.24, 28.76], [0.57, 6.46, 28.66], [1.32, 9.08, 29.05], [-1.51, 6.7, 29.32], [2.51, 4.13, 29.23], [0.4, 4.58, 29.65], [4.35, 2.19, 29.72], [3.21, 7.15, 29.89], [2.35, 2.51, 30.16], [1.34, 7.48, 30.02], [0.56, 2.74, 30.69], [-0.38, 7.68, 30.83], [3.46, 5.33, 30.95], [1.31, 5.75, 31.14], [5.29, 3.2, 31.43], [3.18, 3.38, 31.73], [-0.68, 5.91, 31.99], [4.06, 6.47, 32.45], [-0.35, 4.16, 32.82], [-0.06, 0.69, 52.25], [-1.77, 8.44, 52.58], [4.26, 0.71, 51.99], [1.02, 7.82, 51.62], [3.43, 2.26, 51.31], [1.73, 1.46, 50.97], [3.32, 9.46, 50.35], [1.57, 8.78, 50.09], [-0.75, 8.1, 49.67], [3.64, 0.35, 49.17], [1.82, 7.43, 48.86], [1.27, 0.37, 48.76], [4.6, 1.89, 47.48], [3.11, 9.69, 47.4], [2.18, 1.84, 46.97], [-0.98, 9.04, 46.64], [3.32, 8.35, 46.14], [1.6, 7.72, 45.9], [4.11, 0.77, 45.34], [2.39, 0.12, 45.1], [3.89, 9.36, 44.6], [1.64, 1.67, 44.27], [-0.2, 8.71, 43.83], [5.83, 1.63, 43.76], [-2.14, 8.1, 42.46], [3.9, 1.03, 42.39], [2.06, 8.06, 41.96], [6.43, 0.37, 41.63], [1.3, 9.61, 41.13], [-0.42, 8.97, 40.88], [2.09, 2.02, 40.32], [0.37, 1.37, 40.08], [4.68, 0.69, 39.58], [1.51, 7.89, 39.26], [0.58, 0.04, 38.81], [-0.9, 7.84, 38.76], [2.45, 9.39, 37.41], [1.9, 2.25, 37.29], [0.02, 9.31, 36.84], [4.45, 1.61, 36.4], [2.08, 0.95, 35.98], [0.3, 0.34, 35.7], [2.01, 8.3, 35.21], [0.21, 7.65, 35.12], [2.66, 1.96, 34.49], [-0.58, 9.15, 34.25], [5.3, 1.73, 33.15], [3.8, 8.83, 33.83], [1.85, 5.65, 52.25], [2.94, 3.48, 52.58], [-0.46, 5.67, 51.99], [5.74, 2.86, 51.62], [-1.28, 7.22, 51.31], [3.63, 6.42, 50.97], [1.41, 4.5, 50.35], [-0.33, 3.82, 50.09], [3.97, 3.14, 49.67], [-1.08, 5.3, 49.17], [-0.09, 2.47, 48.86], [3.17, 5.33, 48.76], [-0.12, 6.85, 47.48], [1.21, 4.73, 47.4], [4.08, 6.8, 46.97], [3.74, 4.08, 46.64], [1.42, 3.39, 46.14], [-0.3, 2.76, 45.9], [-0.61, 5.73, 45.34], [4.3, 5.08, 45.1], [1.98, 4.4, 44.6], [3.54, 6.63, 44.27], [4.51, 3.75, 43.83], [1.12, 6.59, 43.76], [2.58, 3.14, 42.46], [-0.82, 5.99, 42.39], [0.15, 3.1, 41.96], [1.71, 5.33, 41.63], [-0.6, 4.65, 41.13], [4.29, 4.02, 40.88], [3.99, 6.98, 40.32], [2.27, 6.33, 40.08], [-0.04, 5.65, 39.58], [-0.39, 2.93, 39.26], [2.49, 5.0, 38.81], [3.81, 2.86, 38.74], [0.54, 4.39, 37.49], [3.73, 7.29, 37.45], [4.76, 4.51, 37.24], [-0.16, 6.63, 36.71], [3.96, 5.89, 36.25], [2.2, 5.37, 35.89], [0.06, 3.22, 35.34], [4.99, 2.58, 34.83], [-1.92, 7.02, 34.91], [4.15, 4.21, 34.6], [0.51, 6.49, 33.68], [1.81, 4.1, 33.95]], "largest_force_eV_per_A": 0.026}, "notes_on_the_results": {"warnings": ["TiNb₃O₆'s bare levels, and so the dipole, are those of its partly filled plane, and may be far from a real surface's. So may the line-up, where the crystals hardly bond."]}, "run_times": ["structure search with the learned potential PET-MAD and D3 (216 atoms): 527 s on 16 vCPUs (AMD EPYC).", "r²SCAN+rVV10 potentials and edges of a bulk crystal in our DFT code, 2 runs (12 to 20 atoms): 7 s each on 16 vCPUs (AMD EPYC).", "HSE06 band edges of a bulk crystal in our DFT code (20 atoms): 40 s on 60 vCPUs (AMD EPYC).", "HSE06 band edges of a bulk crystal in our DFT code (12 atoms): 18 s on 16 vCPUs (Intel Xeon).", "r²SCAN+rVV10 relaxation of a slab in our DFT code, 3 runs (96 to 216 atoms): 279 to 2,530 s each on 16 vCPUs (Intel Xeon).", "r²SCAN+rVV10 single point of a slab in our DFT code, 3 runs (96 to 216 atoms): 124 to 247 s each on 16 vCPUs (AMD EPYC, Intel Xeon)."]}